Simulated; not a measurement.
{"series": "Adsorption of ZnEt2 on anatase TiO₂(001)", "what_changes": "how the surface is ended", "about": "These values are gathered from the members' own records, and the series may have further members that aren't given here. A pair of members is compared in the methods that have both. The methods disagree on it if two put it in opposite orders, each by more than any stated margin, and it's otherwise too close to tell if one is within that margin. Signs are counted likewise. A percentage is null where the mean size is within the margin. Agreement between methods doesn't show that they're right.", "quantities": [{"quantity": "adsorption energy, in eV", "methods_and_checks": ["Plane-wave PAW DFT, with one adsorbate in a periodic slab's cell. A learned potential proposed the poses, r²SCAN+rVV10 relaxed the best, and the other functionals took its lowest structure, which they relaxed again on metals and left as it was elsewhere, so another form may be lower in them. Each value is for the lowest structure found in which the adsorbate stays whole, counted from the clean slab and the free adsorbate, and is negative for binding. A member that reacted in every start, or in effect in its lowest structure, is missing. Reactions weren't searched for and no barrier was calculated, so a member with no remark on a lower product may be only metastable too. Members can also differ in their cell, as each one's coverage shows, and unlike surfaces in their slab's thickness and in how fully they're ended."], "members": [{"member": "bare anatase TiO₂(001)", "note": "0.8 per nm²; C bonded to the surface's Ti at 2.27 Å, with 1 Ti–O bond of the slab opened; counted from a metastable form of the clean slab; the search also met a lower product of a reaction, at -2.28 eV in r²SCAN+rVV10; its class is unchecked against measurements", "r²SCAN+rVV10": -1.64, "rev-vdW-DF2": -1.11, "RPBE-D3": -1.07, "HSE06-D3": -1.76, "ωB97M-V": -1.56}, {"member": "fluorinated anatase TiO₂(001), with 4.7 terminal F per nm²", "note": "0.8 per nm²; C bonded to the surface's Ti at 2.30 Å; its class is unchecked against measurements", "r²SCAN+rVV10": -0.86, "rev-vdW-DF2": -0.41, "RPBE-D3": -0.33, "HSE06-D3": -0.7, "ωB97M-V": -0.71}, {"member": "hydroxylated anatase TiO₂(001), with 4.7 terminal OH per nm²", "note": "0.8 per nm²; Zn partly bonded to the surface's O at 2.51 Å; its class is unchecked against measurements", "r²SCAN+rVV10": -0.73, "rev-vdW-DF2": -0.5, "RPBE-D3": -0.65, "HSE06-D3": -0.77, "ωB97M-V": -0.69}], "agreement": {"margin": 0.05, "all methods": {"on_each_member's_sign": {"agree": 3, "disagree": 0}, "on_each_pair's_order": {"agree": 2, "disagree": 1}}, "rev-vdW-DF2 against r²SCAN+rVV10": {"on_each_member's_sign": {"agree": 3, "disagree": 0}, "on_each_pair's_order": {"agree": 2, "disagree": 1}, "mean_difference": 0.403, "mean_absolute_difference_as_percent_of_the_mean_size": 37.5, "mean_absolute_difference_in_changes_between_members_as_percent_of_their_mean_size": 33.0}, "RPBE-D3 against r²SCAN+rVV10": {"on_each_member's_sign": {"agree": 3, "disagree": 0}, "on_each_pair's_order": {"agree": 2, "disagree": 1}, "mean_difference": 0.393, "mean_absolute_difference_as_percent_of_the_mean_size": 36.5, "mean_absolute_difference_in_changes_between_members_as_percent_of_their_mean_size": 53.8}, "HSE06-D3 against r²SCAN+rVV10": {"on_each_member's_sign": {"agree": 3, "disagree": 0}, "on_each_pair's_order": {"agree": 2, "disagree": 1}, "mean_difference": 0.0, "mean_absolute_difference_as_percent_of_the_mean_size": 9.9, "mean_absolute_difference_in_changes_between_members_as_percent_of_their_mean_size": 30.8}, "ωB97M-V against r²SCAN+rVV10": {"on_each_member's_sign": {"agree": 3, "disagree": 0}, "on_each_pair's_order": {"agree": 2, "disagree": 0, "too_close_to_tell": 1}, "mean_difference": 0.09, "mean_absolute_difference_as_percent_of_the_mean_size": 8.4, "mean_absolute_difference_in_changes_between_members_as_percent_of_their_mean_size": 12.1}}}]}